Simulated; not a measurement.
{"formula": "Fr2CaBr4", "space_group": "I4/mmm", "property": "effective masses", "method": {"name": "r²SCAN+rVV10 without spin–orbit coupling or phonons, as the bare bands' conductivity masses, averaged over each edge's carriers at 300 K", "program": "The DFT code and BoltzTraP2 26.3.1"}, "notes": ["A carrier's mass is the harmonic mean over directions.", "The distance to the next band is the least at one k-point, among the states within 0.1 eV of the edge.", "Spin–orbit coupling on its heavy atoms can change the masses markedly.", "Coordinates of k are in the reciprocal axes of the conventional cell.", "The remaining notes are on the crystal's structure and ground state.", "Nearly all the compounds of Fr from which the hull is built are copies of like elements' compounds, so a missing competing phase is likelier than usual.", "The gap of a halide in r²SCAN+rVV10 is typically 25 to 35% too narrow, by our tests.", "With spin–orbit coupling a gap in r²SCAN+rVV10 is usually too narrow, so it needn't be nearer the real one than the gap without."], "caution": "Some of these results are doubtful; see the notes after them.", "values": {"electron_mass_mₑ": 0.35, "electron_masses_by_direction_mₑ": {"in the ab plane": 0.35, "along c": 0.37}, "electron_density_of_states_mass_mₑ": 0.35, "effective_density_of_conduction_states_at_300_K_per_cm3": 5.1e+18, "conduction_bottom_at": "Γ", "distance_to_the_next_conduction_band_eV": 0.47, "hole_mass_mₑ": 7.3, "hole_masses_by_direction_mₑ": {"in the ab plane": 9.7, "along c": 4.8}, "hole_density_of_states_mass_mₑ": 9.6, "effective_density_of_valence_states_at_300_K_per_cm3": 7.4e+20, "valence_top_at": "zone-boundary point k = (0.5, 0.5, 0)", "distance_to_the_next_valence_band_eV": 0.0}, "structure": {"cell": {"a": 5.635, "c": 18.223}, "sites": [["Fr", "4e", 0, 0, 0.3574], ["Ca", "2a", 0, 0, 0], ["Br", "4c", 0, 0.5, 0], ["Br", "4e", 0, 0, 0.158]], "relaxed_in": "r²SCAN+rVV10", "starting_structure": "a guess, made by putting other elements into another crystal's structure, with its cell estimated from like compounds, by learned potentials and a fit to DFT's volumes"}, "ground_state": {"method": "r²SCAN+rVV10", "program": "dft", "energy_above_hull_meV_per_atom": 9, "magnetic_order": "none"}, "notes_on_the_results": {"on_the_method": {"known_error": "We have no test on bands as narrow as its holes', whose masses depend strongly on the functional, and whose real carriers often hop as small polarons, while in our tests the electrons' masses of 12 semiconductors were 8% off HSE06's."}}, "run_times": {"this_property": ["r²SCAN+rVV10 single point with band energies, 2 runs (7 atoms, 32 k-points): 13 s (bands at 30 k-points) and 19 s (bands at 19 k-points) on 4 vCPUs.", "r²SCAN+rVV10 single point with band energies, 4 runs (7 atoms, 32 k-points): from 10 s (bands at 173 k-points) to 17 s (bands at 320 k-points) on 16 vCPUs, summing to 59 s.", "BoltzTraP2, band interpolation and Boltzmann transport (7 atoms, 6 bands, 339 irreducible k-points): 20 s on 4 vCPUs (AMD EPYC).", "Together these used 19 vCPU-minutes."]}}